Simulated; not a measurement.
{"material": "R-3 CaSnF₆(01-12) on Immm LiC(112)", "family": "junctions of semiconductors and insulators", "design": {"substrate": "LiC", "film": "CaSnF6", "fit": 1}, "method": "One abrupt interface between two stoichiometric slabs in vacuum, at 0 K, with the film strained to the substrate. Indices are on the axes of each space group's standard setting. Each crystal was relaxed beforehand in r²SCAN+rVV10 in VASP. The learned potential PET-MAD ranked its faces and endings, and with D3 chose the arrangement, and but for magnetic metals and some other magnets set the film's thinning and inner displacements and each slab's far face, which DFT holds as they are. r²SCAN+rVV10 in our DFT code (PAW, 480 eV, dipole correction) relaxed up to 6 Å on each side of the interface, and the same atoms of each slab alone, for up to three pairs of endings. The values are those of the pair with the highest work of separation less the cost of its two cuts, which is the potential's less what the bare slabs gain in DFT. Band edges are those of the unstrained bulk crystals in HSE06, plus any spin–orbit shift from r²SCAN in VASP, lined up by the atoms' potentials in each slab's middle, and followed to the interface along any field there.", "check_against_measurements": {"summary": "The valence offsets were compared with published measurements on 103 pairs, whatever face was measured, and the conduction offsets on 40, many of them derived from measured gaps. They were 0.91 and 0.93 eV off (root mean square). Half of the valence offsets were within 0.38 eV, but 19 missed by over 1 eV, and the worst by 3.9 eV. Sorted afterwards, those with a face that is said to be made neutral by a partly filled plane, or with a warning of a field, did no better than predicting no change, and those with a gap of over 6 eV were about 1.2 eV off. The work and the dipole are unchecked. About a fifth of the library was added after this comparison: most of its magnets, ordered alloys and semimetals, every crystal of over 24 atoms, and those with Pr, Nd or a noble gas.", "properties": {"valence offset": {"bar": "missed, with a mean error in a change of 0.92 eV, against a bar of 0.35 and 1.76 for predicting no change", "least_change_taken_as_resolved": "0.95 eV"}, "conduction offset": {"bar": "missed, with a mean error in a change of 0.70 eV, against a bar of 0.35 and 1.42 for predicting no change", "least_change_taken_as_resolved": "0.95 eV"}}}, "known_limit": "Our DFT code often warns that a k-mesh, which is shifted off Γ, lacks the crystal's symmetry. For 107 bulk crystals with that warning, the HSE06 gaps were within 0.1 eV of VASP's. Its effect on the slabs is untested.", "warnings": ["Nothing tests how far the two crystals would react in time, or whether this interface could be grown. Other faces, endings or oxygen contents can give very different values."], "caution": "Some of these results are doubtful; see the notes after them.", "substrate": {"formula": "LiC", "space_group": "Immm", "lattice_lengths_A": [3.582, 4.812, 5.329], "face": "(112)", "cells_in_the_ending": 1, "outer_planes_before_relaxing": "Li₂C, C at 0.5 Å, Li₂C at 2.1 Å, C at 2.5 Å", "on_the_relaxed_bare_face": "each element's outermost atom lies at a depth of 0.0 Å for C and 0.1 Å for Li", "hse06_gap_eV": 4.64, "r2scan_rvv10_gap_without_spin_orbit_coupling_eV": 3.68, "spin_orbit_coupling_included": false, "bare_ionisation_energy_eV": 6.95, "bare_electron_affinity_eV": 2.3}, "film": {"formula": "CaSnF6", "space_group": "R-3", "lattice_lengths_A": [5.176, 5.176, 15.222], "face": "(01-12)", "cells_in_the_ending": 1, "outer_planes_before_relaxing": "F, F₂ at 1.2 Å, CaSn at 1.8 Å, F₂ at 2.4 Å (the cut goes through a plane of F₂, and leaves it partly filled, with F)", "on_the_relaxed_bare_face": "each element's outermost atom lies at a depth of 0.0 Å for F, 1.7 Å for Sn and 1.8 Å for Ca", "note": "The lattice lengths are the unstrained crystal's, and the bare levels the strained film's.", "hse06_gap_eV": 7.97, "r2scan_rvv10_gap_without_spin_orbit_coupling_eV": 6.47, "spin_orbit_coupling_included": true, "bare_ionisation_energy_eV": 11.66, "bare_electron_affinity_eV": 3.69}, "fit": "3 cells of CaSnF₆(01-12) on 4 of LiC(112), with [20-2-1] along [11-1], in 94.0 Å² and 280 atoms; the film is strained by +2.5% and +0.4% in the plane and +0.1% along its normal", "values": {"valence_offset_eV": -4.17, "conduction_offset_eV": -0.84, "work_of_separation_J_per_m2": 0.88, "shortest_distance_across_A": 1.79, "interface_dipole_eV": 0.54, "alignment": "staggered (type II), with the lower conduction edge in CaSnF₆ and the higher valence edge in LiC"}, "standard_errors": {}, "definitions": {"valence_offset_eV": "The film's valence edge less the substrate's.", "conduction_offset_eV": "The film's conduction edge less the substrate's.", "work_of_separation_J_per_m2": "The energy to part the interface into two relaxed slabs, with the film still strained.", "shortest_distance_across_A": "The shortest distance between an atom of the substrate and one of the film.", "interface_dipole_eV": "How far joining raises the film's levels against the substrate's, from where a common vacuum level puts them."}, "search": ["the learned potential PET-MAD, with D3's dispersion, relaxed 32 placings, and has a work of separation of 1.04 J/m² for this one", "LiC ends, before relaxing and in one cell of its face, in Li₂C, C at 0.5 Å, Li₂C at 2.1 Å, C at 2.5 Å", "CaSnF₆ ends, before relaxing and in one cell of its face, in F, F₂ at 1.2 Å, CaSn at 1.8 Å, F₂ at 2.4 Å (the cut goes through a plane of F₂, and leaves it partly filled, with F)"], "other_endings": [], "bonding": "shortest distance across 1.79 Å (F–Li, the film's atom first); contacts within 1.17 times their covalent radii and 0.7 Å of both atoms' shortest: F–Li 7.4 per nm² at 1.79–2.14 Å, Sn–C 1.1 per nm² at 2.12 Å, Ca–C 2.1 per nm² at 2.57–2.61 Å", "structure": {"cell_A": [[8.024, 0.0, 0.0], [2.574, 11.718, 0.0], [0.0, 0.0, 51.2]], "symbols": "C Li Li C C Li Li C C Li Li C C Li Li C C Li Li C C Li Li C C Li Li C C Li Li C C Li Li C C Li Li C C Li Li C C Li Li C C Li Li C C Li Li C C Li Li C C Li Li C C Li Li C C Li Li C C Li Li C C Li Li C C Li Li C C Li Li C C Li Li C C Li Li C C Li Li C C Li Li C C Li Li C C Li Li C C Li Li C C Li Li C C Li Li C C Li Li C C Li Li C C Li Li C C Li Li C C Li Li C C Li Li C C Li Li C C Li Li C C Li Li C F F F Ca Sn F F F F F F Ca Sn F F F F F F Ca Sn F F F F F F Ca Sn F F F F F F Ca Sn F F F F F F Ca Sn F F F F F F Ca Sn F F F F F F Ca Sn F F F F F F Ca Sn F F F F F F Ca Sn F F F F F F Ca Sn F F F F F F Ca Sn F F F F F F Ca Sn F F F F F F Ca Sn F F F F F F Ca Sn F F F", "substrate_atoms": 160, "positions_from_the_learned_potential_A": [[3.98, 3.18, 6.59], [2.09, 2.28, 6.73], [2.7, 4.93, 6.86], [4.78, 4.07, 6.96], [1.61, 0.65, 8.34], [4.97, 5.47, 8.62], [4.24, 2.55, 8.72], [2.3, 1.49, 8.95], [4.46, 3.98, 10.39], [2.55, 2.92, 10.6], [1.84, 0.02, 10.67], [1.21, 4.84, 10.88], [2.06, 1.44, 12.33], [0.15, 0.39, 12.54], [4.73, 3.34, 12.63], [2.81, 2.3, 12.84], [4.95, 4.75, 14.29], [3.03, 3.71, 14.5], [2.31, 0.8, 14.58], [1.69, 5.62, 14.8], [2.54, 2.21, 16.24], [0.62, 1.17, 16.45], [1.19, 4.12, 16.54], [3.29, 3.08, 16.75], [1.41, 5.53, 18.19], [3.51, 4.49, 18.41], [2.79, 1.58, 18.49], [0.87, 0.54, 18.7], [3.0, 2.96, 20.2], [1.1, 1.91, 20.41], [1.7, 4.88, 20.43], [3.78, 3.83, 20.64], [0.64, 0.42, 22.19], [4.05, 5.29, 22.29], [3.23, 2.36, 22.66], [1.28, 1.21, 22.91], [3.33, 3.29, 24.87], [1.24, 2.73, 24.59], [2.1, 5.38, 24.11], [3.81, 4.09, 24.03], [5.27, 9.04, 6.59], [3.38, 8.14, 6.73], [3.99, 10.79, 6.86], [6.06, 9.93, 6.96], [2.89, 6.51, 8.34], [6.25, 11.33, 8.62], [5.52, 8.41, 8.72], [3.59, 7.35, 8.95], [5.75, 9.83, 10.39], [3.83, 8.78, 10.6], [3.13, 5.87, 10.67], [2.5, 10.7, 10.88], [3.35, 7.3, 12.33], [1.44, 6.25, 12.54], [6.01, 9.2, 12.63], [4.1, 8.16, 12.84], [6.24, 10.61, 14.29], [4.32, 9.57, 14.5], [3.6, 6.66, 14.58], [2.97, 11.48, 14.8], [3.82, 8.07, 16.24], [1.91, 7.03, 16.45], [2.48, 9.98, 16.54], [4.57, 8.94, 16.75], [2.7, 11.39, 18.19], [4.79, 10.35, 18.41], [4.07, 7.44, 18.49], [2.16, 6.4, 18.7], [4.29, 8.88, 20.11], [2.39, 7.82, 20.35], [2.95, 10.77, 20.48], [5.05, 9.72, 20.63], [1.95, 6.36, 22.01], [5.25, 11.02, 22.36], [4.58, 8.25, 22.4], [2.7, 7.19, 22.57], [4.88, 9.6, 24.09], [2.75, 8.32, 24.53], [3.44, 11.32, 24.42], [5.28, 9.89, 25.24], [8.0, 3.18, 6.59], [6.1, 2.28, 6.73], [6.72, 4.93, 6.86], [8.79, 4.07, 6.96], [5.62, 0.65, 8.34], [8.98, 5.47, 8.62], [8.25, 2.55, 8.72], [6.32, 1.49, 8.95], [8.47, 3.98, 10.39], [6.56, 2.92, 10.6], [5.85, 0.02, 10.67], [5.22, 4.84, 10.88], [6.07, 1.44, 12.33], [4.16, 0.39, 12.54], [8.74, 3.34, 12.63], [6.83, 2.3, 12.84], [8.96, 4.75, 14.29], [7.05, 3.71, 14.5], [6.33, 0.8, 14.58], [5.7, 5.62, 14.8], [6.55, 2.21, 16.24], [4.63, 1.17, 16.45], [5.2, 4.12, 16.54], [7.3, 3.08, 16.75], [5.42, 5.53, 18.19], [7.52, 4.49, 18.41], [6.8, 1.58, 18.49], [4.88, 0.54, 18.7], [7.02, 2.94, 20.17], [5.08, 1.91, 20.44], [5.69, 4.88, 20.45], [7.8, 3.84, 20.56], [4.55, 0.38, 22.19], [8.01, 5.34, 22.19], [7.23, 2.3, 22.38], [5.31, 1.22, 22.71], [7.3, 3.81, 23.8], [5.53, 2.86, 24.16], [6.32, 5.69, 24.36], [8.29, 4.5, 24.08], [9.28, 9.04, 6.59], [7.39, 8.14, 6.73], [8.0, 10.79, 6.86], [10.08, 9.93, 6.96], [6.91, 6.51, 8.34], [10.27, 11.33, 8.62], [9.54, 8.41, 8.72], [7.6, 7.35, 8.95], [9.76, 9.83, 10.39], [7.85, 8.78, 10.6], [7.14, 5.87, 10.67], [6.51, 10.7, 10.88], [7.36, 7.3, 12.33], [5.45, 6.25, 12.54], [10.03, 9.2, 12.63], [8.11, 8.16, 12.84], [10.25, 10.61, 14.29], [8.33, 9.57, 14.5], [7.61, 6.66, 14.58], [6.99, 11.48, 14.8], [7.83, 8.07, 16.24], [5.92, 7.03, 16.45], [6.49, 9.98, 16.54], [8.59, 8.94, 16.75], [6.71, 11.39, 18.19], [8.81, 10.35, 18.41], [8.09, 7.44, 18.49], [6.17, 6.4, 18.7], [8.33, 8.89, 20.12], [6.4, 7.84, 20.35], [6.96, 10.75, 20.47], [9.06, 9.73, 20.67], [5.93, 6.38, 22.04], [9.24, 11.08, 22.44], [8.64, 8.24, 22.41], [6.69, 7.24, 22.5], [8.91, 9.63, 24.14], [7.01, 8.45, 24.35], [5.31, 0.26, 25.0], [9.6, 10.44, 24.79], [4.91, 5.35, 44.61], [6.85, 1.25, 43.37], [4.03, 2.87, 43.43], [4.73, 0.87, 42.78], [0.73, 0.86, 42.9], [0.89, 2.73, 42.23], [6.12, 4.3, 42.35], [0.11, 0.41, 41.07], [5.03, 1.61, 40.73], [6.03, 5.55, 39.49], [7.6, 3.21, 39.52], [0.32, 1.17, 38.94], [4.34, 1.17, 38.94], [4.62, 3.04, 38.35], [6.18, 0.71, 38.38], [7.13, 4.68, 37.15], [0.55, 2.0, 36.87], [6.0, 2.08, 35.64], [10.13, 11.46, 35.66], [3.83, 1.61, 35.07], [7.84, 1.61, 35.07], [8.12, 3.48, 34.49], [5.19, 5.06, 34.51], [7.1, 1.22, 33.28], [4.06, 2.45, 33.0], [1.47, 2.52, 31.77], [6.56, 4.1, 31.79], [7.33, 2.06, 31.21], [3.32, 2.06, 31.21], [0.0, 0.01, 30.55], [5.16, 1.6, 30.62], [6.17, 5.48, 29.41], [7.78, 2.87, 29.08], [5.11, 2.92, 27.93], [6.77, 0.67, 27.88], [2.99, 2.5, 27.28], [6.95, 2.56, 27.34], [7.11, 4.44, 26.86], [0.73, 2.18, 26.49], [6.12, 1.88, 25.65], [8.44, 9.25, 44.61], [2.36, 5.15, 43.37], [7.56, 6.77, 43.43], [8.26, 4.78, 42.78], [4.26, 4.77, 42.9], [4.42, 6.64, 42.23], [9.66, 8.2, 42.35], [3.65, 4.32, 41.07], [8.57, 5.52, 40.73], [9.56, 9.45, 39.49], [3.11, 7.12, 39.52], [3.86, 5.08, 38.94], [7.87, 5.07, 38.94], [8.15, 6.94, 38.35], [1.69, 4.61, 38.38], [2.64, 8.58, 37.15], [4.09, 5.91, 36.87], [1.51, 5.98, 35.64], [3.06, 3.65, 35.66], [7.36, 5.52, 35.07], [3.35, 5.52, 35.07], [3.63, 7.39, 34.49], [8.72, 8.96, 34.51], [2.61, 5.12, 33.28], [7.59, 6.35, 33.0], [5.01, 6.43, 31.77], [2.07, 8.0, 31.79], [2.84, 5.96, 31.21], [6.85, 5.96, 31.21], [3.56, 3.92, 30.59], [8.69, 5.55, 30.58], [9.67, 9.41, 29.41], [3.31, 6.8, 29.18], [8.92, 7.01, 27.78], [2.3, 4.65, 27.59], [6.7, 6.63, 27.56], [2.76, 6.54, 27.33], [3.06, 8.47, 26.89], [4.58, 6.04, 26.83], [2.28, 6.63, 25.41], [1.37, 1.44, 44.61], [5.89, 9.06, 43.37], [3.07, 10.68, 43.43], [3.77, 8.68, 42.78], [7.79, 8.67, 42.9], [7.95, 10.54, 42.23], [2.59, 0.39, 42.35], [7.18, 8.22, 41.07], [4.08, 9.42, 40.73], [2.49, 1.64, 39.49], [6.64, 11.02, 39.52], [7.39, 8.98, 38.94], [3.38, 8.98, 38.94], [3.66, 10.85, 38.35], [5.22, 8.52, 38.38], [3.6, 0.77, 37.15], [7.62, 9.82, 36.87], [5.04, 9.89, 35.64], [6.59, 7.56, 35.66], [2.87, 9.43, 35.07], [6.88, 9.42, 35.07], [7.16, 11.29, 34.49], [1.66, 1.15, 34.51], [6.14, 9.03, 33.28], [3.1, 10.26, 33.0], [8.54, 10.33, 31.77], [3.03, 0.19, 31.79], [6.37, 9.87, 31.21], [2.36, 9.87, 31.21], [7.07, 7.81, 30.49], [4.19, 9.44, 30.6], [2.63, 1.71, 29.36], [6.36, 10.83, 29.06], [3.99, 11.1, 27.56], [5.51, 8.49, 28.01], [9.86, 10.28, 27.4], [5.81, 10.31, 27.25], [3.87, 0.44, 26.56], [7.71, 9.71, 27.03], [6.8, 7.07, 25.44]], "relaxed_positions_A": [[3.98, 3.18, 6.59], [2.09, 2.28, 6.73], [2.7, 4.93, 6.86], [4.78, 4.07, 6.96], [1.61, 0.65, 8.34], [4.97, 5.47, 8.62], [4.24, 2.55, 8.72], [2.3, 1.49, 8.95], [4.46, 3.98, 10.39], [2.55, 2.92, 10.6], [1.84, 0.02, 10.67], [1.21, 4.84, 10.88], [2.06, 1.44, 12.33], [0.15, 0.39, 12.54], [4.73, 3.34, 12.63], [2.81, 2.3, 12.84], [4.95, 4.75, 14.29], [3.03, 3.71, 14.5], [2.31, 0.8, 14.58], [1.69, 5.62, 14.8], [2.54, 2.21, 16.24], [0.62, 1.17, 16.45], [1.19, 4.12, 16.54], [3.29, 3.08, 16.75], [1.41, 5.53, 18.19], [3.51, 4.49, 18.41], [2.79, 1.58, 18.49], [0.87, 0.54, 18.7], [3.0, 2.95, 20.22], [1.11, 1.92, 20.4], [1.69, 4.89, 20.43], [3.78, 3.83, 20.67], [0.62, 0.41, 22.2], [4.05, 5.29, 22.28], [3.24, 2.38, 22.62], [1.31, 1.22, 22.87], [3.32, 3.34, 24.88], [1.24, 2.7, 24.55], [2.09, 5.42, 24.13], [3.86, 4.13, 24.07], [5.27, 9.04, 6.59], [3.38, 8.14, 6.73], [3.99, 10.79, 6.86], [6.06, 9.93, 6.96], [2.89, 6.51, 8.34], [6.25, 11.33, 8.62], [5.52, 8.41, 8.72], [3.59, 7.35, 8.95], [5.75, 9.83, 10.39], [3.83, 8.78, 10.6], [3.13, 5.87, 10.67], [2.5, 10.7, 10.88], [3.35, 7.3, 12.33], [1.44, 6.25, 12.54], [6.01, 9.2, 12.63], [4.1, 8.16, 12.84], [6.24, 10.61, 14.29], [4.32, 9.57, 14.5], [3.6, 6.66, 14.58], [2.97, 11.48, 14.8], [3.82, 8.07, 16.24], [1.91, 7.03, 16.45], [2.48, 9.98, 16.54], [4.57, 8.94, 16.75], [2.7, 11.39, 18.19], [4.79, 10.35, 18.41], [4.07, 7.44, 18.49], [2.16, 6.4, 18.7], [4.29, 8.87, 20.12], [2.39, 7.82, 20.34], [2.94, 10.77, 20.47], [5.04, 9.73, 20.63], [1.96, 6.36, 22.03], [5.26, 11.04, 22.32], [4.58, 8.27, 22.38], [2.7, 7.2, 22.59], [4.91, 9.63, 24.11], [2.77, 8.32, 24.5], [3.43, 11.29, 24.34], [5.2, 9.84, 25.3], [8.0, 3.18, 6.59], [6.1, 2.28, 6.73], [6.72, 4.93, 6.86], [8.79, 4.07, 6.96], [5.62, 0.65, 8.34], [8.98, 5.47, 8.62], [8.25, 2.55, 8.72], [6.32, 1.49, 8.95], [8.47, 3.98, 10.39], [6.56, 2.92, 10.6], [5.85, 0.02, 10.67], [5.22, 4.84, 10.88], [6.07, 1.44, 12.33], [4.16, 0.39, 12.54], [8.74, 3.34, 12.63], [6.83, 2.3, 12.84], [8.96, 4.75, 14.29], [7.05, 3.71, 14.5], [6.33, 0.8, 14.58], [5.7, 5.62, 14.8], [6.55, 2.21, 16.24], [4.63, 1.17, 16.45], [5.2, 4.12, 16.54], [7.3, 3.08, 16.75], [5.42, 5.53, 18.19], [7.52, 4.49, 18.41], [6.8, 1.58, 18.49], [4.88, 0.54, 18.7], [7.03, 2.95, 20.18], [5.1, 1.92, 20.41], [5.69, 4.88, 20.44], [7.8, 3.84, 20.6], [4.56, 0.37, 22.21], [8.01, 5.33, 22.2], [7.23, 2.32, 22.38], [5.32, 1.22, 22.73], [7.34, 3.78, 23.9], [5.55, 2.82, 24.19], [6.23, 5.68, 24.28], [8.28, 4.54, 24.17], [9.28, 9.04, 6.59], [7.39, 8.14, 6.73], [8.0, 10.79, 6.86], [10.08, 9.93, 6.96], [6.91, 6.51, 8.34], [10.27, 11.33, 8.62], [9.54, 8.41, 8.72], [7.6, 7.35, 8.95], [9.76, 9.83, 10.39], [7.85, 8.78, 10.6], [7.14, 5.87, 10.67], [6.51, 10.7, 10.88], [7.36, 7.3, 12.33], [5.45, 6.25, 12.54], [10.03, 9.2, 12.63], [8.11, 8.16, 12.84], [10.25, 10.61, 14.29], [8.33, 9.57, 14.5], [7.61, 6.66, 14.58], [6.99, 11.48, 14.8], [7.83, 8.07, 16.24], [5.92, 7.03, 16.45], [6.49, 9.98, 16.54], [8.59, 8.94, 16.75], [6.71, 11.39, 18.19], [8.81, 10.35, 18.41], [8.09, 7.44, 18.49], [6.17, 6.4, 18.7], [8.33, 8.88, 20.13], [6.4, 7.84, 20.32], [6.96, 10.75, 20.46], [9.06, 9.73, 20.68], [5.92, 6.36, 22.04], [9.25, 11.08, 22.39], [8.6, 8.24, 22.4], [6.69, 7.23, 22.49], [8.85, 9.61, 24.17], [6.96, 8.43, 24.33], [5.31, 0.19, 24.82], [9.62, 10.39, 24.77], [4.86, 5.39, 44.65], [6.81, 1.3, 43.41], [3.98, 2.92, 43.47], [4.69, 0.92, 42.82], [0.69, 0.91, 42.94], [0.84, 2.78, 42.27], [6.08, 4.34, 42.39], [0.07, 0.46, 41.11], [4.99, 1.66, 40.77], [5.98, 5.6, 39.53], [7.56, 3.26, 39.56], [0.28, 1.22, 38.98], [4.29, 1.22, 38.98], [4.58, 3.09, 38.39], [6.14, 0.76, 38.42], [7.09, 4.73, 37.19], [0.51, 2.05, 36.91], [5.95, 2.13, 35.68], [10.08, 11.51, 35.7], [3.78, 1.66, 35.12], [7.8, 1.66, 35.11], [8.08, 3.53, 34.53], [5.15, 5.11, 34.55], [7.06, 1.26, 33.32], [4.01, 2.5, 33.04], [1.43, 2.57, 31.81], [6.52, 4.14, 31.83], [7.28, 2.11, 31.25], [3.27, 2.11, 31.25], [0.0, 0.06, 30.68], [5.12, 1.63, 30.72], [6.16, 5.56, 29.46], [7.7, 2.83, 29.13], [5.07, 2.85, 27.97], [6.76, 0.62, 27.96], [2.95, 2.5, 27.28], [6.91, 2.49, 27.36], [7.06, 4.38, 26.94], [0.7, 2.13, 26.55], [6.07, 1.77, 25.69], [8.4, 9.3, 44.65], [2.32, 5.2, 43.41], [7.52, 6.82, 43.47], [8.22, 4.83, 42.82], [4.22, 4.82, 42.94], [4.38, 6.69, 42.27], [9.62, 8.25, 42.39], [3.6, 4.37, 41.11], [8.53, 5.57, 40.77], [9.52, 9.5, 39.53], [3.07, 7.17, 39.56], [3.81, 5.13, 38.98], [7.83, 5.12, 38.98], [8.11, 6.99, 38.39], [1.65, 4.66, 38.42], [2.6, 8.63, 37.19], [4.04, 5.96, 36.91], [1.46, 6.03, 35.68], [3.02, 3.7, 35.7], [7.32, 5.57, 35.12], [3.3, 5.57, 35.11], [3.59, 7.44, 34.53], [8.68, 9.01, 34.55], [2.57, 5.17, 33.32], [7.55, 6.4, 33.04], [4.96, 6.48, 31.81], [2.03, 8.05, 31.83], [2.79, 6.01, 31.25], [6.81, 6.01, 31.25], [3.55, 3.98, 30.69], [8.65, 5.56, 30.68], [9.64, 9.48, 29.46], [3.21, 6.79, 29.23], [8.87, 7.01, 27.79], [2.23, 4.63, 27.66], [6.66, 6.57, 27.5], [2.71, 6.52, 27.36], [3.05, 8.45, 27.02], [4.53, 5.97, 26.95], [2.29, 6.67, 25.44], [1.33, 1.49, 44.65], [5.85, 9.11, 43.41], [3.02, 10.73, 43.47], [3.73, 8.73, 42.82], [7.75, 8.72, 42.94], [7.91, 10.59, 42.27], [2.55, 0.44, 42.39], [7.14, 8.27, 41.11], [4.03, 9.47, 40.77], [2.45, 1.69, 39.53], [6.6, 11.07, 39.56], [7.35, 9.03, 38.98], [3.34, 9.03, 38.98], [3.62, 10.9, 38.39], [5.18, 8.57, 38.42], [3.56, 0.82, 37.19], [7.58, 9.87, 36.91], [5.0, 9.94, 35.68], [6.55, 7.61, 35.7], [2.82, 9.48, 35.12], [6.84, 9.47, 35.11], [7.12, 11.34, 34.53], [1.61, 1.2, 34.55], [6.1, 9.08, 33.32], [3.05, 10.31, 33.04], [8.5, 10.38, 31.81], [2.99, 0.24, 31.83], [6.33, 9.92, 31.25], [2.31, 9.92, 31.25], [7.07, 7.87, 30.64], [4.15, 9.45, 30.71], [2.61, 1.78, 29.41], [6.3, 10.79, 29.13], [3.92, 11.01, 27.72], [5.55, 8.45, 28.09], [9.81, 10.25, 27.37], [5.73, 10.27, 27.31], [3.73, 0.41, 26.67], [7.66, 9.73, 27.07], [6.64, 7.04, 25.42]], "largest_force_eV_per_A": 0.054}, "notes_on_the_results": {"warnings": ["CaSnF₆'s bare levels, and so the dipole, are those of its partly filled plane, and may be far from a real surface's. So may the line-up, where the crystals hardly bond.", "The joined cell has rearranged, moving an atom of F in CaSnF₆ by 3.3 Å, and another search could end elsewhere.", "The crystals have begun to react or mix, and the values include that. These atoms have lost at least half of their shortest bonds to their own crystal, and are bonded to the other: 1 F of CaSnF₆ (from Sn to Li)."]}, "run_times": ["structure search with the learned potential PET-MAD and D3 (280 atoms): 1,223 s on 16 vCPUs (AMD EPYC).", "r²SCAN+rVV10 potentials and edges of a bulk crystal in our DFT code, 2 runs (4 to 8 atoms): 5 to 6 s each on 16 vCPUs (AMD EPYC).", "HSE06 band edges of a bulk crystal in our DFT code, 2 runs (4 to 8 atoms): 4 to 7 s each on 16 vCPUs (AMD EPYC).", "r²SCAN+rVV10 relaxation of a slab in our DFT code, 3 runs (120 to 280 atoms): 63 to 942 s each on 16 vCPUs (AMD EPYC, Intel Xeon).", "r²SCAN+rVV10 single point of a slab in our DFT code, 3 runs (120 to 280 atoms): 58 to 304 s each on 16 vCPUs (Intel Xeon)."]}